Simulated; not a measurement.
{"property": "nucleation of a metal on a surface: a small cluster, flat against heaped", "metal": "Re", "atoms": 6, "substrate": "W(110)", "series": ["Re clusters on W(110), by the number of atoms", "Clusters of 6 atoms on W(110), by the metal", "Clusters of 6 Re atoms, by the substrate"], "slab": "The slab was cut from the bulk crystal, and its lowest 48 atoms are held. Its cell has 96 atoms.", "method": "Plane-wave PAW DFT, with a dipole correction, a 3×3 k-mesh and 0.15 eV of Gaussian smearing, from which the energies are extrapolated to none. r²SCAN+rVV10 (cutoff 450 eV) chose the structures. RPBE (420 eV) and PBEsol (420 eV) relaxed those again wherever they give a value, with no wider search. Each of these has its own lattice constant. In the DFT code each final energy had a search for lower electronic states with collinear spins, which doesn't try every magnetic order. There is no spin–orbit, zero-point or thermal term, and no vibrations were calculated. The free atom is in each method's lowest state, which needn't be the real atom's.", "search": "The learned potentials PET-MAD-S v1.6.0 and PET-OMat-S v1.0.0 (with D3) relaxed 200 random, grown and altered starts, and any that split or came within 4.3 Å of its periodic image was dropped. r²SCAN+rVV10 at 450 eV on a 2×2 k-mesh shifted off Γ began to relax 20 of their low structures, and went on with 7, of which 2 had the full settings. A potential also chose some of the relaxations' steps, but every structure here ends on DFT's own forces (at most 0.06 eV/Å, or 0.08 in the other relaxed methods).", "definitions": "A cluster is heaped if an atom sits on top of others, or stands over 1.2 Å above one and clearly further from the slab, so an upright one counts. Any other is called flat, and can be tilted, puckered or even three-dimensional. Either may be a saddle. One under which a bond of the slab has parted counts apart, as reacted. Reactions, alloying and defects weren't searched for. But for their difference, the energies are of the lower of flat and heaped, and a positive binding is a gain.", "known_errors": "This method missed our own marks against measurements. In r²SCAN+rVV10, dimers' binding on metals had a median error of 47% (0.09 eV; always guessing the measured median gives 34%), too strong in 6 of 14, with the right sign in 10 of 11 changes over 0.1 eV. Lone atoms' binding, nearly all on metals, had a median error of 26% (0.53 eV; always guessing the measured median gives 15%), too strong in 21 of 26, with the right sign in 48 of 62 changes over 0.1 eV. Whether the flat cluster of six is the lower gave the observed wetting in 50 of 59 pairs, and wrongly said 'wets' in 9 and 'does not wet' in 0, while guessing that metals alone are wetted gets 50. No nitride, silica or passivated face was among these. A search of twice the effort from another seed, on 25 random pairs of this sort, ended over 0.1 eV lower for 8 of 129 structures and as much higher for 1 (by at most 1.2 eV, or 11% of that one's binding against free atoms). It found 6 forms that the first hadn't, and missed 3. With a denser mesh (and a metal one layer thicker) or a wider sheet, the binding per atom of 12 clusters of four against free atoms moved by at most 0.09 eV (2%). Heaped less flat moved by at most 0.11 eV (10% of its mean size), but for one case whose new search missed the lowest heap, by 2.0 eV.", "doubts": ["Some of these results are doubtful; see the notes after them."], "energies_eV": {"heaped less flat, for the whole cluster (positive if flat is lower)": {"r²SCAN+rVV10": 1.45, "RPBE": 1.04, "PBEsol": 1.22}, "binding per atom, against lone adatoms": {"r²SCAN+rVV10": 0.25, "RPBE": 0.16, "PBEsol": 0.34}, "binding of the last atom, against a lone adatom": {"r²SCAN+rVV10": 0.63, "RPBE": 0.4, "PBEsol": 0.68}, "energy per atom over the bulk metal": {"r²SCAN+rVV10": 0.75, "RPBE": 0.64, "PBEsol": 0.82}, "binding per atom, against free atoms": {"r²SCAN+rVV10": 7.21, "RPBE": 6.41, "PBEsol": 7.96}, "binding against two clusters, of 4 and 2 atoms": {"r²SCAN+rVV10": 1.08, "RPBE": 0.82, "PBEsol": 1.09}, "binding against two clusters, of 3 and 3 atoms": {"r²SCAN+rVV10": 1.19, "RPBE": 0.82, "PBEsol": 1.31}}, "agreement_on_the_sign": {"heaped less flat, for the whole cluster (positive if flat is lower)": "all 3 methods agree", "binding per atom, against lone adatoms": "all 3 methods agree"}, "structures_in_r²SCAN+rVV10": {"surface_cell_ang": [[10.95, -7.74], [7.3, 10.33]], "flat": {"shape": "planar", "raised_atoms": 0, "distances_between_neighbours_ang": [2.48, 2.53, 2.53, 2.54, 2.54, 2.66, 2.67, 3.05, 3.08], "each_atom's_nearest_in_the_slab_ang": ["W 2.50, W 2.54, W 2.86", "W 2.58, W 2.60, W 2.91", "W 2.58, W 2.59, W 2.90", "W 2.50, W 2.54, W 2.87", "W 2.48, W 2.58", "W 2.49, W 2.57"], "heights_over_the_clean_slab's_highest_atom_but_H_ang": [2.03, 2.03, 2.03, 2.03, 2.0, 2.0], "largest_move_of_a_slab_atom_but_H_ang": 0.11, "bader_charge_e": -2.12, "atoms'_Hirshfeld_moments_muB": [0.0, 0.0, 0.0, 0.0, 0.0, 0.0], "moment_of_the_cell_muB": 0.0, "work_function_eV": 4.57, "binding_within_the_cluster_lifted_off_and_frozen_eV": 17.0, "binding_of_that_frozen_cluster_to_the_slab_eV": 26.24, "distance_to_its_periodic_image_ang": 7.3, "atoms_from_its_middle_ang": ["Re -2.10 2.43 0.01", "Re -1.25 -0.08 0.01", "Re 1.23 0.08 0.01", "Re 2.11 -2.44 0.01", "Re -0.42 -2.49 -0.02", "Re 0.43 2.49 -0.02"], "nearest_slab_atoms_ang": ["W 0.43 -1.31 -2.03", "W -0.44 1.31 -2.03", "W 3.19 -1.26 -1.91", "W -3.20 1.27 -1.91", "W 1.38 -3.91 -1.93", "W -1.39 3.92 -1.93", "W 1.37 3.90 -1.96", "W -1.37 -3.90 -1.95", "W -2.34 -1.33 -1.96", "W 2.33 1.34 -1.96", "W 4.10 -3.86 -1.92", "W -4.11 3.87 -1.92"]}, "heaped": {"shape": "three-dimensional", "raised_atoms": 1, "distances_between_neighbours_ang": [2.45, 2.47, 2.47, 2.48, 2.52, 2.55, 2.56, 2.62, 2.68], "each_atom's_nearest_in_the_slab_ang": ["W 2.40, W 2.51", "W 2.53, W 2.58, W 2.86", "W 2.55, W 2.72, W 2.84", "W 2.53, W 2.63", "W 2.64, W 2.65, W 2.68", "W 3.69"], "heights_over_the_clean_slab's_highest_atom_but_H_ang": [1.96, 1.98, 2.06, 2.03, 2.09, 3.75], "largest_move_of_a_slab_atom_but_H_ang": 0.14, "bader_charge_e": -1.58, "atoms'_Hirshfeld_moments_muB": [0.0, 0.0, 0.0, 0.0, 0.0, 0.0], "moment_of_the_cell_muB": 0.0, "work_function_eV": 4.41, "binding_within_the_cluster_lifted_off_and_frozen_eV": 18.33, "binding_of_that_frozen_cluster_to_the_slab_eV": 23.47, "distance_to_its_periodic_image_ang": 7.5, "atoms_from_its_middle_ang": ["Re 2.14 -2.99 -0.35", "Re 0.57 2.03 -0.33", "Re 1.04 -0.61 -0.25", "Re -1.51 -0.73 -0.28", "Re -1.92 1.71 -0.22", "Re -0.33 0.59 1.44"], "nearest_slab_atoms_ang": ["W 3.15 -1.82 -2.19", "W 1.31 -4.43 -2.23", "W -2.40 -1.93 -2.33", "W 1.37 3.38 -2.32", "W 0.32 -1.96 -2.29", "W -0.50 0.69 -2.25", "W -3.30 0.68 -2.22", "W -1.38 3.37 -2.22", "W 2.29 0.77 -2.24", "W 4.07 -4.40 -2.20", "W -4.10 3.28 -2.20"]}}, "lone_adatom": {"binding_against_the_free_atom_eV": {"r²SCAN+rVV10": 6.95, "RPBE": 6.25, "PBEsol": 7.63}, "in_r²SCAN+rVV10": {"each_atom's_nearest_in_the_slab_ang": ["W 2.41, W 2.41, W 2.77, W 2.77"], "heights_over_the_clean_slab's_highest_atom_but_H_ang": [1.79], "largest_move_of_a_slab_atom_but_H_ang": 0.12, "bader_charge_e": -0.6, "atoms'_Hirshfeld_moments_muB": [0.0], "moment_of_the_cell_muB": 0.0, "work_function_eV": 4.67}}, "free_atom's_unpaired_electrons": {"r²SCAN+rVV10": 5.0, "RPBE": 5.0, "PBEsol": 5.0}, "bulk_metal_cohesive_energy_eV": {"r²SCAN+rVV10": 7.96, "RPBE": 7.04, "PBEsol": 8.79}, "clean_slab_in_r²SCAN+rVV10": {"work_function_eV": 4.98}, "other_runs": "Those of the lone adatom, the clean slab and the other references are in this pair's record of two atoms, and each smaller cluster's in its own.", "notes_on_the_results": {"doubts": ["The program questioned the state or energy of the heaped cluster of 5 in r²SCAN+rVV10 (unconfirmed_nonmagnetic_state)."]}, "run_times": ["search for a cluster's structures on the learned potential PET-MAD-S v1.6.0 (102 atoms): 385 s on 8 vCPUs (Intel Xeon).", "search for a cluster's structures on the learned potential PET-OMat-S v1.0.0 (102 atoms): 363 s on 8 vCPUs (AMD EPYC).", "r²SCAN+rVV10 points of a first look at a cluster (first steps chosen on PET-MAD-S v1.6.0, corrected to them), in the DFT code, 11 runs (102 atoms): 447 to 1,129 s each on 16 vCPUs (AMD EPYC, AMD EPYC 9755, Intel Xeon, Intel Xeon 6975P-C).", "r²SCAN+rVV10 points of a first look at a cluster (first steps chosen on PET-OMat-S v1.0.0, corrected to them), in the DFT code, 9 runs (102 atoms): 547 to 1,957 s each on 16 vCPUs (AMD EPYC, AMD EPYC 9755, Intel Xeon).", "r²SCAN+rVV10 points that relax a cluster (first steps chosen on PET-MAD-S v1.6.0, corrected to them), in the DFT code, 4 runs (102 atoms): 121 to 895 s each on 8 vCPUs (AMD EPYC, AMD EPYC 9755, Intel Xeon).", "r²SCAN+rVV10 points that relax a cluster (first steps chosen on PET-MAD-S v1.6.0, corrected to them), in the DFT code, 2 runs (102 atoms): 278 to 1,126 s each on 16 vCPUs (AMD EPYC, Intel Xeon 6975P-C).", "r²SCAN+rVV10 points that relax a cluster (first steps chosen on PET-OMat-S v1.0.0, corrected to them), in the DFT code (102 atoms): 361 s on 8 vCPUs (AMD EPYC 9755).", "r²SCAN+rVV10 points that relax a cluster, with the search for lower states (first steps chosen on PET-MAD-S v1.6.0, corrected to them), in the DFT code (102 atoms): 1,829 s on 32 vCPUs (AMD EPYC).", "r²SCAN+rVV10 points that relax a cluster, with the search for lower states (first steps chosen on PET-OMat-S v1.0.0, corrected to them), in the DFT code (102 atoms): 797 s on 32 vCPUs (AMD EPYC).", "RPBE points that relax a cluster, with the search for lower states (first steps chosen on PET-MAD-S v1.6.0, corrected to them), in the DFT code (102 atoms): 442 s on 32 vCPUs (Intel Xeon).", "PBEsol points that relax a cluster, with the search for lower states (first steps chosen on PET-MAD-S v1.6.0, corrected to them), in the DFT code (102 atoms): 374 s on 32 vCPUs (AMD EPYC).", "r²SCAN+rVV10 single points of a cluster lifted off its slab, with the search for lower states, in the DFT code, 2 runs (6 atoms): 777 to 1,548 s each on 8 vCPUs (AMD EPYC, Intel Xeon).", "RPBE points that relax a cluster, with the search for lower states (first steps chosen on PET-OMat-S v1.0.0, corrected to them), in the DFT code (102 atoms): 380 s on 32 vCPUs (AMD EPYC).", "PBEsol points that relax a cluster, with the search for lower states (first steps chosen on PET-OMat-S v1.0.0, corrected to them), in the DFT code (102 atoms): 266 s on 32 vCPUs (AMD EPYC)."]}